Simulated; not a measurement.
{"series": "Pairs of an interstitial H with a defect on a site of Al in rhombohedral LaAlO3, at the charge 0", "what_changes": "the partner", "about": "These values are gathered from the members' own records, and the series may have further members that aren't given here. A pair of members is compared in the methods that have both. The methods disagree on it if two put it in opposite orders, each by more than any stated margin, and it's otherwise too close to tell if one is within that margin. Signs are counted likewise. A percentage is null where the mean size is within the margin. Agreement between methods doesn't show that they're right.", "quantities": [{"quantity": "the relaxation volume, in Å³", "methods_and_checks": ["Plane-wave PAW DFT, from supercells' stresses, with each method on its own lattice. Against measurements, and as a share of their mean size, HSE06 missed the volumes of 12 dopants in Si, Ge, GaAs and diamond by 20% on average, the pressure shifts of 16 levels in Si, Ge, GaAs and InP by 19%, and the traceless dipoles of 6 defects in Si and diamond by 26%, with every clear sign right. Most of those levels' shifts are largely the band's own. No other host was checked, and so no oxide or nitride."], "members": [{"member": "Hf on a site of Al", "HSE06": 20.4, "DD-r²SCAN": 20.3, "r²SCAN": 20.0}, {"member": "Mg on a site of Al", "HSE06": 10.1, "DD-r²SCAN": 9.7, "r²SCAN": 9.9, "HSEsol": 9.5}, {"member": "Si on a site of Al", "HSE06": 3.7, "DD-r²SCAN": 3.4, "r²SCAN": 3.4}], "agreement": {"margin": 0.7, "all methods": {"on_each_member's_sign": {"agree": 3, "disagree": 0}, "on_each_pair's_order": {"agree": 3, "disagree": 0}}, "DD-r²SCAN against HSE06": {"on_each_member's_sign": {"agree": 3, "disagree": 0}, "on_each_pair's_order": {"agree": 3, "disagree": 0}, "mean_difference": -0.267, "mean_absolute_difference_as_percent_of_the_mean_size": 2.3, "mean_absolute_difference_in_changes_between_members_as_percent_of_their_mean_size": 1.8}, "r²SCAN against HSE06": {"on_each_member's_sign": {"agree": 3, "disagree": 0}, "on_each_pair's_order": {"agree": 3, "disagree": 0}, "mean_difference": -0.3, "mean_absolute_difference_as_percent_of_the_mean_size": 2.6, "mean_absolute_difference_in_changes_between_members_as_percent_of_their_mean_size": 1.2}}}]}